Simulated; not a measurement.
{"property": "local vibrational modes of a defect", "host": "α-quartz SiO₂", "formula": "SiO2", "defect": "C on a site of Si paired with an interstitial Na", "symbol": "C_Si–Na_i", "charge": "0", "space_group_of_the_host": "P3_221", "series": ["Local modes of C on a site of Si paired with another defect, in α-quartz SiO₂", "Local modes of C_Si–Na_i in α-quartz SiO₂, by charge", "Local modes of C_Si–Na_i(0) across hosts"], "method": "Every value is calculated by DFT, and not measured, in the plane-wave PAW program VASP 6.6.1, and is in the meta-GGA r²SCAN unless it's under another method's name. The cell has 72 sites, on the lattice of r²SCAN in our DFT code, with one mean-value k-point, a cutoff of 500 eV and the PAW files C_GW_new, Na_pv, O_GW_new and Si. Each run began with a rough one in PBEsol. The form and spin that it starts from were the lowest at this charge in HSE06, in a search of many sites, shapes and spins in our DFT code, on an earlier build, in which this charge is stable for some Fermi levels. That leaves out states whose carrier spreads into the host's bands. Such a search misses a lower form in about 4% of cases. r²SCAN relaxed that start, and moved the light atom (C#1) by ±0.02 Å along three axes. The other force constants began as the perfect supercell's in r²SCAN, with guessed springs for new bonds. Those that a local mode needs were then calculated, by further moves along it, until at least 95% of it lay along calculated moves. That analysis is by our own code. To compare methods, the screened hybrid HSE06 and the GGAs PBEsol and RPBE were each set to relax the defect in that cell, and to move it there along the highest of those modes, up to three (only the highest of a degenerate set), allowing for a small change in their shape. All keep that one lattice. Each method's own would change its values. There is no dispersion term, spin–orbit coupling, temperature or zero-point expansion of the lattice.", "lab_check": "For modes of heavier atoms, r²SCAN passed a check against 45 measured lines in semiconductors, with none in an oxide. It found no mode for one. Its harmonic values of the rest were 2.0% off on average and 9% at worst, and its changes between defects in one host were 8% off, with the right sign in 269 of the 270 that were over 3%. HSE06 was about 2% off, and PBEsol and RPBE 3 to 4% too low. Over both H and heavier atoms, 45 isotope shifts were 4.6% off. Most of the measured lines were read in abstracts, reviews and tables, and no mode in a gap of the host's bands was among them.", "known_error": "In 95 defects in oxides, nitrides and other crystals with wide gaps, a cell of about twice this size changed local modes by 0.5% on average and 2.6% at most, but for one that relaxed otherwise. A 2×2×2 k-mesh changed those of about 120 defects by 0.2% on average and 3% at most. Harder PAW files at 950 eV changed 115 defects' modes by 0.5% on average and 7% at most. Moving every atom changed three defects' by at most 0.2%. A mode near a band's edge can count as local in one cell and not in another, and one can be missed if it's weakly localised, above all in a gap, or if it lies mostly on a displaced neighbour. Under 1,000 cm⁻¹ HSE06's values, which come from its forces, are now and then rough. ", "definitions": "A local mode here lies outside the perfect crystal's phonon bands (over 1% above their top, or in a gap and 2.5% clear of them), and has at least 30% of its kinetic energy on the light atoms and their neighbours. The defect's other atoms may have modes of their own, which are given apart, and only where they were calculated and lie over 2% above the bands. The point group is that of the atoms within about 3 Å of the defect, to 0.05 Å. Modes that it makes degenerate are given as one, at their mean, since the cell's shape and its k-points can split them, and can lower the point group too. Wavenumbers are harmonic unless they're called anharmonic, and are for each element's commonest isotope. Whether a mode shows in infrared absorption or Raman scattering isn't calculated. A light atom's force constants and own wavenumbers are with every other atom held, along its three principal axes, and aren't lines of a spectrum. Its quartiles are those of the wavenumbers among which its kinetic energy along that axis is shared once all atoms move. Inside the host's bands these are rough, since they rest mostly on the perfect crystal's force constants, and are no sharp lines. A small v is a vacancy.", "structure_in_r²SCAN": {"shape": "One Na lies between the sites, with 6 O at 2.14 to 2.65 Å. One C lies between the sites, with 3 O at 1.32 to 1.39 Å. A 4-fold site of Si is empty, 1.95 Å from the Na and 1.10 Å from the C. Those two atoms are 2.87 Å apart.", "point_group": "C1", "atoms_Å": {"C#1": "0.000 0.000 0.000", "O#2": "0.629 1.046 -0.515", "O#3": "0.044 -0.086 1.381", "O#4": "-1.276 -0.235 -0.490", "Na#5": "-2.515 0.574 1.257", "O#6": "-1.532 2.399 0.719", "Si#7": "-1.634 -1.534 -1.453", "Si#8": "0.737 2.519 -1.191", "Si#9": "0.651 -1.387 2.192"}, "largest_force_left_eV/Å": 0.009}, "electrons_in_r²SCAN": {"net_spin_μB": 1, "moments_in_the_atoms'_spheres_μB": {"C#1": 0.46, "O#2": 0.07, "O#3": 0.07, "O#4": 0.07}, "least_gap_within_one_spin_at_the_k_point_eV": 4.0, "energies_of_other_net_spins_above_it_unrelaxed_eV": {"3 μB": 6.34}}, "top_of_the_host's_phonon_bands_in_r²SCAN": "1226 cm⁻¹, from the force constants of a perfect cell of 144 sites. Those lack the long-range field of the longest longitudinal optical waves, which may lie higher, or in a gap. Without that field a gap among the optical bands can also close, and a mode in it then isn't listed.", "local_modes": [{"r²SCAN_wavenumber_cm⁻¹": 1347, "degeneracy": 1, "lies": "10% above the host's phonon bands", "motion": "It mainly stretches O#2–C#1.", "shares_of_its_kinetic_energy": {"O#2": 0.45, "C#1": 0.41}, "moves_for_a_longest_of_1": {"C#1": "-0.45 -0.80 0.39", "O#2": "0.33 0.75 -0.37", "Si#7": "0.02 0.04 0.05", "Si#8": "-0.01 -0.05 0.02", "Si#9": "-0.03 0.05 -0.05"}, "changes_of_bonds_with_those_moves": {"C#1–O#2": 1.89, "C#1–O#3": -0.39, "C#1–O#4": -0.41}, "direction_of_C#1's_move": "67° from the c axis", "isotopes_in_r²SCAN": [{"change": "¹³C in place of ¹²C at C#1", "wavenumber_cm⁻¹": 1326, "shift_cm⁻¹": -20.8}, {"change": "¹⁸O in place of ¹⁶O at O#2", "wavenumber_cm⁻¹": 1315, "shift_cm⁻¹": -32.0}], "by_method_cm⁻¹": {"r²SCAN": 1347, "HSE06": 1387, "PBEsol": 1338, "RPBE": 1307}, "methods'_range_as_%_of_their_mean": 5.9}, {"r²SCAN_wavenumber_cm⁻¹": 893, "degeneracy": 1, "lies": "in the gap between the host's phonon bands, from 861 to 1062 cm⁻¹, but so near them that the longest longitudinal optical waves, which the cell lacks, may reach it", "shares_of_its_kinetic_energy": {"O#4": 0.26, "C#1": 0.22, "Si#7": 0.12, "O#3": 0.12, "O#2": 0.08, "Si#9": 0.07, "Si#8": 0.06}, "moves_for_a_longest_of_1": {"C#1": "0.84 -0.15 -0.52", "O#2": "-0.01 0.48 -0.21", "O#3": "-0.47 0.45 -0.08", "O#4": "-0.16 0.67 0.64", "O#6": "-0.01 0.02 0.11", "Si#7": "-0.02 -0.40 -0.30", "Si#8": "-0.05 -0.31 0.16", "Si#9": "0.16 -0.30 0.16"}, "changes_of_bonds_with_those_moves": {"C#1–O#3": 0.36, "C#1–O#4": 0.38}, "direction_of_C#1's_move": "59° from the c axis", "isotopes_in_r²SCAN": [{"change": "¹³C in place of ¹²C at C#1", "wavenumber_cm⁻¹": 886, "shift_cm⁻¹": -7.4}, {"change": "¹⁸O in place of ¹⁶O at O#4", "wavenumber_cm⁻¹": 885, "shift_cm⁻¹": -7.9}], "by_method_cm⁻¹": {"r²SCAN": 893, "HSE06": 902, "PBEsol": 867, "RPBE": 862}, "methods'_range_as_%_of_their_mean": 4.5}], "light_atoms_in_r²SCAN": [{"atom": "C#1", "neighbours_Å": {"O#2": 1.325, "O#3": 1.384, "O#4": 1.387}, "principal_axes": [{"axis": "-0.47 -0.75 0.45", "force_constant_eV/Å²": 50.9, "own_wavenumber_cm⁻¹": 1074, "quartiles_cm⁻¹": [810, 1080, 1350]}, {"axis": "0.58 0.12 0.80", "force_constant_eV/Å²": 38.7, "own_wavenumber_cm⁻¹": 936, "quartiles_cm⁻¹": [610, 1040, 1070]}, {"axis": "0.66 -0.65 -0.39", "force_constant_eV/Å²": 23.5, "own_wavenumber_cm⁻¹": 730, "quartiles_cm⁻¹": [470, 790, 840]}]}], "bonds_by_method_Å": {"C#1–O#2": {"r²SCAN": 1.325, "HSE06": 1.32, "PBEsol": 1.324, "RPBE": 1.333}}, "host_crystal": {"primitive_cell_Å": ["4.9192 0.0000 0.0000", "-2.4596 4.2602 0.0000", "0.0000 0.0000 5.4160"], "supercell_matrices": {"72 sites": [[-1, -2, -1], [1, 2, -1], [2, 0, -1]]}}, "run_times": ["r²SCAN relaxation, force constants and local modes, in VASP, in the small cell (73 atoms): 7,975 s on 16 vCPUs (AMD EPYC).", "HSE06 relaxation and displacements, in VASP, in the small cell (73 atoms): 7,562 s on 32 vCPUs (AMD EPYC).", "PBEsol relaxation and displacements, in VASP, in the small cell (73 atoms): 953 s on 16 vCPUs (AMD EPYC).", "RPBE relaxation and displacements, in VASP, in the small cell (73 atoms): 1,380 s on 16 vCPUs (AMD EPYC).", "r²SCAN single point at another spin, in VASP, in the small cell (73 atoms): 186 s on 16 vCPUs (AMD EPYC)."]}